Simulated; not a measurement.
{"material": "amorphous Ge₂₉Ga₆Te₆₅", "family": "chalcogenide glasses", "design": {"Ge": 29, "As": 0, "Sb": 0, "Si": 0, "Ga": 6, "chalcogens": {"Te": 100}}, "nominal_atomic_percent": {"Ge": 29, "Ga": 6, "Te": 65.0}, "method": "One small cell of this glass, which a learned potential quenched from the melt. r²SCAN-D3 in the DFT code relaxed the atoms without spin, in a cell whose volume the potential had set, and HSE06 was run on the result. A gap lies between a cell's highest filled and lowest empty levels at Γ. The gap without tail states leaves about four orbitals per hundred atoms out of each band. The formation energy is from the elements' crystals, with no correction. The quench is many orders of magnitude faster than any real melt's, and the glass has no hydrogen or pores, so a deposited film may be denser or lighter. This composition may crystallise or unmix when it is really melted. In tests r²SCAN-D3 lowered the potential's resting cells by 20 to 75 meV/atom, so the potential's structures are approximate.", "check_against_measurements": "None of these values has been checked against measurements.", "atoms_in_the_cell": {"Ga": 4, "Ge": 23, "Te": 51}, "shows_crystalline_order": false, "formation_energy_ev_per_atom": 0.018, "r2scan_gap_ev": 0.137, "r2scan_gap_without_tail_states_ev": 0.855, "hse06_gap_ev": 0.24, "hse06_gap_without_tail_states_ev": 1.144, "relaxation": {"converged": true, "steps": 12, "energy_change_ev": -2.286, "largest_force_left_ev_per_angstrom": 0.049}, "structure_from_the_learned_potential": {"cubic_cell_side_angstrom": 13.836, "positions_angstrom": {"Ga": [[1.353, 2.015, 2.649], [4.309, 4.808, 10.156], [13.236, 9.831, 6.196], [2.592, 11.959, 7.179]], "Ge": [[13.762, 11.096, 9.549], [10.347, 8.483, 3.427], [2.404, 2.682, 11.905], [7.511, 10.441, 9.541], [8.835, 2.178, 3.162], [0.647, 3.642, 13.572], [1.378, 5.309, 3.622], [10.792, 3.509, 11.645], [7.8, 3.037, 8.848], [12.509, 8.124, 4.548], [13.045, 12.999, 8.124], [6.279, 10.524, 7.369], [11.601, 0.973, 0.926], [7.235, 12.553, 1.795], [9.306, 0.201, 9.516], [9.747, 7.508, 11.51], [3.219, 8.18, 8.572], [3.702, 12.627, 2.304], [11.617, 0.928, 9.045], [7.932, 7.078, 0.548], [5.34, 9.261, 1.056], [5.501, 2.163, 2.44], [10.106, 10.794, 0.196]], "Te": [[11.977, 5.975, 5.742], [7.715, 2.887, 0.937], [1.315, 0.387, 7.322], [3.147, 9.588, 13.491], [5.69, 6.807, 1.876], [2.564, 10.657, 9.482], [13.413, 11.764, 12.037], [2.999, 5.374, 5.684], [1.738, 11.178, 1.401], [2.425, 0.051, 11.444], [9.899, 11.505, 9.763], [0.528, 7.621, 2.778], [7.054, 0.404, 3.968], [10.35, 10.997, 2.782], [8.14, 1.902, 11.242], [1.809, 10.345, 5.328], [5.126, 13.782, 0.433], [8.269, 7.894, 9.309], [13.474, 3.433, 4.056], [8.062, 0.896, 7.35], [8.038, 5.522, 12.277], [0.374, 0.562, 0.699], [8.723, 4.306, 4.676], [8.447, 7.958, 5.14], [12.141, 5.876, 10.855], [12.177, 9.522, 13.003], [11.02, 0.809, 3.46], [1.974, 3.769, 9.59], [8.411, 10.603, 5.86], [4.113, 7.305, 10.85], [11.767, 2.928, 7.416], [10.367, 6.783, 1.487], [5.754, 4.408, 8.048], [4.817, 0.098, 10.084], [5.456, 10.826, 3.218], [6.031, 11.73, 11.319], [2.689, 4.141, 1.6], [11.363, 3.546, 0.474], [5.02, 12.646, 6.567], [3.065, 0.652, 4.067], [12.744, 1.661, 11.214], [12.783, 8.891, 8.627], [5.128, 8.262, 6.8], [0.272, 6.2, 12.754], [9.856, 4.657, 8.51], [5.977, 4.22, 4.494], [7.677, 9.594, 13.39], [4.874, 3.491, 12.345], [11.919, 12.059, 5.998], [1.28, 6.736, 7.439], [9.848, 13.339, 13.373]]}}, "structure_relaxed_by_dft": {"cubic_cell_side_angstrom": 13.836, "positions_angstrom": {"Ga": [[1.12, 1.937, 2.678], [4.506, 4.96, 10.452], [13.159, 10.064, 6.008], [2.646, 11.943, 7.129]], "Ge": [[13.821, 11.106, 9.416], [10.413, 8.494, 3.391], [2.431, 2.888, 12.013], [7.614, 10.312, 9.366], [8.676, 2.376, 3.307], [0.487, 3.747, 13.571], [1.12, 5.216, 3.795], [10.624, 3.609, 11.649], [7.793, 2.7, 8.982], [12.502, 8.121, 4.612], [13.243, 13.083, 8.023], [6.374, 10.479, 7.197], [11.35, 1.048, 1.12], [7.494, 12.305, 1.686], [9.568, 0.059, 9.607], [10.024, 7.615, 11.415], [3.189, 8.221, 8.732], [3.782, 12.452, 1.945], [11.845, 0.889, 9.199], [7.854, 7.252, 0.211], [5.182, 9.194, 0.845], [5.111, 1.923, 2.484], [10.456, 10.068, 0.053]], "Te": [[12.236, 6.085, 6.145], [8.287, 3.477, 0.941], [1.581, 0.467, 7.47], [2.88, 9.367, 13.346], [5.777, 6.792, 1.683], [2.619, 10.734, 9.554], [13.176, 11.976, 11.775], [2.795, 5.612, 5.845], [1.64, 11.159, 1.26], [2.519, 0.222, 11.717], [9.916, 11.371, 9.975], [0.446, 7.506, 2.782], [6.987, 0.428, 3.78], [10.615, 10.953, 2.604], [8.209, 1.534, 11.347], [1.83, 10.282, 5.352], [5.429, 13.434, 0.204], [8.69, 7.915, 9.024], [13.22, 3.286, 4.133], [8.294, 0.677, 7.428], [8.177, 5.624, 12.03], [0.039, 0.352, 0.866], [8.047, 4.112, 5.179], [8.39, 7.972, 4.98], [12.118, 5.873, 10.785], [13.056, 9.551, 13.066], [10.859, 0.994, 3.713], [2.16, 3.97, 9.657], [8.223, 10.703, 5.381], [4.589, 7.561, 10.866], [11.841, 2.804, 7.464], [10.444, 7.324, 0.979], [5.844, 4.186, 8.298], [4.765, 0.169, 10.107], [5.256, 10.612, 3.087], [5.957, 11.587, 11.192], [2.445, 4.139, 1.71], [11.166, 3.699, 0.633], [5.122, 12.709, 6.854], [3.109, 0.46, 3.788], [12.71, 1.817, 11.409], [12.638, 9.015, 8.468], [4.994, 8.328, 6.733], [0.309, 6.286, 12.685], [9.877, 4.352, 8.64], [5.429, 4.052, 4.284], [7.462, 9.835, 13.373], [4.889, 3.639, 12.653], [11.857, 12.313, 5.993], [0.884, 6.793, 7.639], [9.72, 13.279, 13.699]]}}, "run_times": ["a learned potential's quench at 0.5 K/ps in LAMMPS, 4 melts to a run, 4 runs (400 atoms): 5,839 to 6,432 s each on 4 vCPUs (AMD EPYC).", "a learned potential's quench of 6 small cells in LAMMPS (78 atoms): 240 s on 4 vCPUs (AMD EPYC).", "r²SCAN-D3 relaxation, 6 runs (78 to 81 atoms): 113 to 669 s each on 16 vCPUs (AMD EPYC, Intel Xeon).", "r²SCAN-D3 single point, 6 runs (78 to 81 atoms): 10 to 20 s each on 16 vCPUs (AMD EPYC, Intel Xeon).", "HSE06 single point, 6 runs (78 to 81 atoms): 32 to 64 s each on 16 vCPUs (AMD EPYC, Intel Xeon)."]}